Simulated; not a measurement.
{"formula": "Ca3TmSb3", "space_group": "Cc", "property": "orbital make-up of the electronic states", "method": {"name": "r²SCAN+rVV10, with Löwdin's projections of the states", "program": "our DFT code", "known_error": "In our tests on 61 crystals, our DFT code and VASP agreed within 0.05 eV on a centre and 1 point on a share nine times in ten, but another choice of orbitals often changes a share by 10 to 60% of itself, and typically moves a centre by 0.1 eV, or by 0.3 for an early metal's d and 0.7 for a metal's p."}, "notes": ["Our DFT code projects the states on free atoms' orbitals, made orthogonal by Löwdin's method, and our own script averages over energy, so counts and shares are approximate.", "A shell's centre is the mean energy of the middle 80% of its filled states, over all its element's atoms, and its marks are the means around their 10% and 90% points. Its count includes its share of the bonds, so a formally empty shell has one too.", "Energies are from the valence-band top, and states are counted down to −17 eV. A shell may have gaps between its marks, so its centre is a mean and needn't be a level. Weight in a distant band can pull a mark far out, and the centre too.", "The shares of the highest filled and the lowest empty state are means over any states that are degenerate with them. Those within 0.3 eV can differ, since a flatter band nearby can outweigh that state.", "The rest of the states lies in shells that aren't named, such as most elements' outer s, or in no orbital, as between the atoms. Most metals' empty p shells aren't projected on, so their neighbours' counts and shares take in part of that weight.", "The empty d shell of Ca is projected on for the shares, and not for the counts.", "The d shells of Ca and Tm are wide enough to take in part of the neighbours' states, so their weight in the filled states can be too high.", "These states are calculated without spin–orbit coupling, which would split Sb 5p.", "The remaining notes are on the crystal's structure and ground state.", "Tm is calculated as trivalent, with its 4f electrons held in the core, so their moment and levels are left out. Its PAW file is pslibrary's, regenerated with an added f projector that was set by agreement with VASP.", "Tm's empty 4f level may really lie below the conduction band, and narrow the gap.", "Without spin–orbit coupling, a narrow gap in r²SCAN+rVV10 of a compound of Sb, Te, Hg or Tl can be too wide as well as too narrow.", "With spin–orbit coupling a gap in r²SCAN+rVV10 is usually too narrow, so it needn't be nearer the real one than the gap without.", "The ground state's values with spin–orbit coupling are our DFT code's without it, plus the changes that VASP finds in r²SCAN, since our DFT code can't add it with our PAW files that hold 4f electrons in the core."], "caution": "The crystal's structure or ground state is in some doubt; see the notes after the results.", "values": {"filled_shells": {"Tm 5d": {"electrons_per_atom": 2.0, "centre_eV": null, "lower_mark_eV": null, "upper_mark_eV": -1.0}, "Sb 5s": {"electrons_per_atom": 1.7, "centre_eV": -8.96, "lower_mark_eV": -9.5, "upper_mark_eV": -7.7}, "Sb 5p": {"electrons_per_atom": 4.6, "centre_eV": -2.07, "lower_mark_eV": -3.5, "upper_mark_eV": -0.9}}, "shares_within_0.3_eV_of_the_valence_band_top_percent": {"Sb 5p": 79, "Ca 3d": 11, "Tm 5d": 7, "the rest": 3}, "shares_within_0.3_eV_of_the_conduction_band_bottom_percent": {"Tm 5d": 49, "Ca 3d": 35, "Sb 5p": 5, "the rest": 11}, "shares_of_the_highest_filled_state_percent": {"Sb 5p": 89, "Ca 3d": 5, "Tm 5d": 4, "the rest": 2}, "shares_of_the_lowest_empty_state_percent": {"Tm 5d": 51, "Ca 3d": 34, "Sb 5p": 2, "the rest": 13}}, "structure": {"cell": {"a": 9.33, "b": 13.091, "c": 8.101, "beta": 125.05}, "sites": [["Ca", "4a", 0, 0.0004, 0], ["Ca", "4a", 0.0996, 0.248, 0.2117], ["Ca", "4a", 0.314, 0.1791, 0.8462], ["Tm", "4a", 0.068, 0.4259, 0.8513], ["Sb", "4a", 0.2396, 0.3821, 0.6021], ["Sb", "4a", 0.3205, 0.0596, 0.4835], ["Sb", "4a", 0.4261, 0.3098, 0.2217]], "relaxed_in": "r²SCAN+rVV10", "starting_structure": "a guess, made by putting other elements into another crystal's structure, and relaxing or resizing it with learned potentials"}, "ground_state": {"method": "r²SCAN+rVV10", "program": "our DFT code", "energy_above_hull_meV_per_atom": 0, "magnetic_order_without_4f_moments": "none"}, "notes_on_the_results": {"notes": ["Part of Tm 5d lies far down, among the s bands, which pull its lower mark down to −8.0 eV, and can pull its centre too, which comes out at −2.63 eV, so neither is given as a value.", "The remaining notes are on the crystal's structure and ground state.", "The ground state's band edges weren't searched for again with spin–orbit coupling, so its gap with that may be too wide."]}, "run_times": {"this_property": ["Our DFT code, r²SCAN+rVV10 single point with density of states, 2 runs (14 atoms, 5×5×5 k-mesh, 9×9×9 k-mesh for the density of states): 3.2 to 3.4 min each on 16 vCPUs (Intel Xeon).", "Of these, the runs added for the analysis of the shells (methods run: r²SCAN+rVV10) used 51 vCPU-minutes.", "Of these, the runs added for the analysis of the band edges (methods run: r²SCAN+rVV10) used 54 vCPU-minutes.", "A calculation may also rest on runs that weren't added for it."]}}